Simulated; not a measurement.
{"reaction": "TiF4 + N2H4 → Ti(NH2NH)F3 + HF", "what": "Protolysis in the gas: the NH2NH of N2H4 takes the place of F on Ti, and that leaves with its H.", "about": "One reaction of two uncharged molecules in the gas. The first is a precursor for atomic layer or chemical vapour deposition, a fragment of one or the product of its earlier exchanges, and the other a co-reactant, etchant, by-product or radical that it may meet. Such reactions run where doses overlap, and are only analogues of those on a surface. The reaction was listed by rule, so the same pair may react faster in another way, and its molecules may never have been made. Each is taken as a monomer, though some, such as BH3 and many of Al's, dimerise. Formulas show which atoms are joined, and no multiple bonds.", "method": {"program": "PySCF 2.15.1, in Gaussian basis sets with density fitting. Elements beyond Kr have scalar-relativistic core potentials, and lighter ones no relativity.", "search": "The learned potential OrbMol-v2 searched each molecule's shapes, conformers and spins. It sought the path from random guesses with the bonds half made, and by drawing the free molecules together, and followed each saddle down on both sides. Isomers of one complex are taken to interconvert freely.", "structures": "The lowest few forms of each molecule and the lowest path's saddles were relaxed in ωB97X-D3(BJ), in def2-TZVP with def2-SVP on C and H. So were that path's intermediates, and the reactants' complex and the deepest one where the potential binds them by over 34 kJ/mol, in one whole spin. That functional also gave the harmonic vibrations (by finite differences), the dipoles, the Mayer bond orders and the Hirshfeld charges, whose free atoms are spherical, spin-restricted Hartree–Fock ones.", "energies": "Single points on those structures in def2-TZVPD, with no counterpoise correction. ωB97M-V is the main method, and each molecule has the spin that is lowest in it. Open shells are unrestricted, and so is a singlet saddle, pair's complex or molecule with a partly filled d shell, where ωB97X-D3(BJ) finds that lower. Those states were tested for stability only in that functional, from which the others start. The d⁰ molecules of Cr, Ru and Os were tested too, unless a doubt says otherwise, but are taken as open shells only where all four functionals prefer that by 8 kJ/mol or more, since exact exchange favours it. Other singlet molecules are restricted and untested. r²SCAN has no exact exchange, and usually puts barriers too low. Spin–orbit coupling is left out, but for the levels of free O, OH and halogen atoms, which are from separate first-order PBE0 runs in our DFT code.", "CCSD(T)": "On restricted Hartree–Fock orbitals with a frozen core, in def2-TZVPP, plus MP2's change on going to def2-QZVPP. It isn't extrapolated to a complete basis. Transition metals' outer s and p shells, and the d shells of Ga to Br and In to I, are correlated in these valence bases with no counterpoise correction, which overbinds their saddles and complexes (by up to 26 kJ/mol, or 39%, in a few tests in MP2).", "thermal_terms": "Ideal gases at 1 bar, of rigid rotors with unscaled harmonic vibrations, each in one conformer. The entropy of modes under about 100 cm⁻¹ is damped by Grimme's formula. All the methods share these terms.", "rates": "Transition-state theory from the free reactants over each saddle, with Eckart's tunnelling. That is in series with their meeting, as hard spheres 5 Å across, and with the products' parting, by detailed balance with such a meeting (or for a single product, with its falling apart at kT/h). They're forward rates, in the limit of high pressure, with any complex in a steady state. An error of 10 kJ/mol changes one eightfold at 300 °C. The shared entropies' error can be tenfold too, and isn't in the spread."}, "known_errors": ["Against measurements on small molecules, ωB97M-V missed three of our five marks. Its reaction enthalpies are off by 7 kJ/mol on average (8%) in 27 cases with no transition metal, which passed, and by 20 (24%) in 14 with one, which missed. Its 16 rates of abstraction are off threefold on average, which passed. Its 12 other rates are off twentyfold, and their changes between like cases by 106%, which missed. The worst are its only two of transition metals: Ti(NMe2)4 with NH3 is ten million times too slow, for no known reason, and Fe(CO)4 with H2, which changes spin, 20,000 times too fast. Its 20 activation energies are off by 7 kJ/mol (42%), which missed. In that order CCSD(T), which lacks that Ti case, is off by 6%, 16%, elevenfold, eightfold and 21%. Four more cases have no calculated rate. Nearly all the rates are of silanes and germanes, and none is of Mo, W, Ru, Rh or Ir, nor of an exchange between centres, a silylation, an addition to an oxo or a transfer of O.", "In 47 random cases with a rate, most of them small, a separate search from other random starts gave one over ten times higher in 1 (2%), by 300,000 times, and over ten times lower in 2.", "DFT refines only the potential's lowest saddle for a stage, unless that fails. "], "molecules": {"TiF4": {"spin": "singlet", "reacting_bonds": ["Ti–F 1.74 Å, order 0.98"], "dipole_D": 0.0, "symmetry_number": 12}, "N2H4": {"spin": "singlet", "reacting_bonds": ["H–N 1.02 Å, order 0.99"], "dipole_D": 2.04, "symmetry_number": 2}, "Ti(NH2NH)F3": {"spin": "singlet", "reacting_bonds": ["Ti–N 1.85 Å, order 0.94; summed over that group's 2 donor atoms, 1.29"], "dipole_D": 5.4, "symmetry_number": 1}, "HF": {"spin": "singlet", "reacting_bonds": ["H–F 0.93 Å, order 0.97"], "dipole_D": 1.9, "symmetry_number": 1}}, "reaction_enthalpy_at_298_K_kJ_mol": {"ωB97M-V": 46.7, "PW6B95-D3(BJ)": 42.1, "PBE0-D3(BJ)": 43.5, "r²SCAN-D4": 49.8, "CCSD(T)": 34.7, "range": "15.1 kJ/mol, 35% of their mean size", "signs": "agree"}, "of_which_zero_point_kJ_mol": -9.2, "reaction_entropy_at_298_K_J_mol_K": -3.8, "ωB97M-V_reaction_free_energy_at_1_bar_kJ_mol": {"100 °C": 48.1, "200 °C": 48.3, "300 °C": 48.1, "400 °C": 47.8}, "paths": [{"whole_spin": "singlet", "tries": 216, "path": "The lowest found. A lower one may exist.", "stages": [{"saddle_between": "the reactants' complex and the products' complex, by descents in DFT", "imaginary_mode_cm-1": "150i", "enthalpy_over_the_free_reactants_at_298_K_kJ_mol": {"ωB97M-V": 31.9, "PW6B95-D3(BJ)": 31.9, "PBE0-D3(BJ)": 28.5, "r²SCAN-D4": 22.2, "CCSD(T)": 22.4, "range": "9.7 kJ/mol, 35% of their mean size", "signs": "agree"}, "of_which_zero_point_kJ_mol": -1.6, "entropy_at_298_K_J_mol_K": -158.3, "parting": ["Ti–F 2.30 Å, order 0.32", "H–N 1.44 Å, order 0.25"], "forming": ["Ti–N 2.02 Å, order 0.72; summed over that group's 2 donor atoms, 1.11", "H–F 1.04 Å, order 0.68"], "charge_on_the_first_reactants_atoms_e": -0.26, "structure_Å": "Ti 0.00 0.00 0.00; F 0.68 1.18 1.13; F -1.89 1.32 0.11; F 1.11 -1.37 0.04; F 0.15 0.56 -1.67; N -1.26 -1.08 1.39; H -0.90 -1.98 1.66; H -1.92 -0.71 2.08; N -1.74 -1.01 0.05; H -2.22 0.35 -0.03; H -2.03 -1.90 -0.33"}], "lowest_complexes_found": [{"what": "the reactants' complex", "enthalpy_over_the_free_reactants_at_298_K_kJ_mol": {"ωB97M-V": -79.7, "PW6B95-D3(BJ)": -77.3, "PBE0-D3(BJ)": -77.7, "r²SCAN-D4": -82.4, "range": "5.1 kJ/mol, 6% of their mean size", "signs": "agree"}, "entropy_at_298_K_J_mol_K": -140.6, "parting": ["Ti–F 1.78 Å, order 0.88", "H–N 1.01 Å, order 0.98"], "forming": ["Ti–N 2.31 Å, order 0.39", "H–F 2.18 Å, order 0.02"], "charge_on_the_first_reactants_atoms_e": -0.24}]}], "rates": {"°C": [100, 200, 300, 400], "log10_rate_constant_cm3_per_molecule_and_s": {"ωB97M-V": [-19.2, -18.0, -17.3, -16.7], "PW6B95-D3(BJ)": [-19.2, -18.0, -17.2, -16.7], "PBE0-D3(BJ)": [-18.7, -17.7, -16.9, -16.4], "r²SCAN-D4": [-17.8, -17.0, -16.4, -15.9], "CCSD(T)": [-17.8, -17.0, -16.4, -15.9], "range": [1.4, 1.0, 0.9, 0.8]}, "ωB97M-V_log10_chance_per_collision": [-9.8, -8.7, -8.0, -7.4], "ωB97M-V_limited_at_300_°C_by": "a saddle", "ωB97M-V_tunnelling_factor_at_the_highest_saddle": [1.0, 1.0, 1.0, 1.0]}, "run_times": ["search over shapes, conformers and spins, with the learned potential OrbMol-v2, 4 runs (2 to 9 atoms): 12 to 33 s each on 4 vCPUs (AMD EPYC).", "ωB97X-D3(BJ) relaxations and vibrations, and single points in four functionals, in PySCF, 2 runs (5 to 9 atoms): 105 to 296 s each on 8 vCPUs (AMD EPYC).", "ωB97X-D3(BJ) relaxations and vibrations, and single points in four functionals, in PySCF, 2 runs (2 to 6 atoms): 10 to 35 s each on 4 vCPUs (AMD EPYC).", "search for a reaction's path, with the learned potential OrbMol-v2, 2 runs (11 atoms): 190 to 373 s each on 16 vCPUs (AMD EPYC).", "ωB97X-D3(BJ) saddle search and vibrations, and single points in four functionals, in PySCF (11 atoms): 1,377 s on 8 vCPUs (AMD EPYC).", "ωB97X-D3(BJ) relaxation of a complex, its vibrations, and single points in four functionals, in PySCF (11 atoms): 523 s on 8 vCPUs (AMD EPYC).", "CCSD(T) in a triple-zeta basis, and MP2 in that and a quadruple-zeta one, in PySCF, 2 runs (9 to 11 atoms): 896 to 1,747 s each on 16 vCPUs (AMD EPYC).", "CCSD(T) in a triple-zeta basis, and MP2 in that and a quadruple-zeta one, in PySCF (5 atoms): 162 s on 8 vCPUs (AMD EPYC).", "CCSD(T) in a triple-zeta basis, and MP2 in that and a quadruple-zeta one, in PySCF, 2 runs (2 to 6 atoms): 4 to 22 s each on 4 vCPUs (AMD EPYC)."]}